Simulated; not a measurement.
{"series": "Wet etching by HF with H₃O⁺, with 3 further water molecules: MCl₂(H₂O)–NHM(OH)₂(H₂O)", "what_changes": "the element M", "about": "These values are gathered from the members' own records, and the series may have further members that aren't given here. A pair of members is compared in the methods that have both. The methods disagree on it if two put it in opposite orders, each by more than any stated margin, and it's otherwise too close to tell if one is within that margin. Signs are counted likewise. A percentage is null where the mean size is within the margin. Agreement between methods doesn't show that they're right.", "quantities": [{"quantity": "the free-energy barrier at 25 °C, in kJ/mol, as the largest rise from the separate reactants, their complex or an intermediate", "methods_and_checks": ["Each cluster is a free molecule, whose name gives the bond that breaks after a dash, or as atoms 1 and 2 of its SMILES, and one step's rate isn't a film's etch rate. The functionals' values are def2-TZVPD single points by PySCF 2.15.1, in SMD water unless another continuum is named, on B3LYP-D4's structures, which a learned potential proposed, and with B3LYP-D4's vibrations. Any CCSD(T) is Psi4 1.11's DLPNO, with MP2's correction to the basis limit and ωB97M-V's solvation. The separate reactants are the cluster alone, and the etchant with its waters, each at 1 mol/L but for water, which is pure. Every method's barrier is along the path whose top is the lowest found by ωB97M-V, though it may start from a minimum beside that path, and every method's highest free energy is on that same path, which needn't be the lowest by the other methods. These calculations missed their check against measurements. ωB97M-V's barriers are 13 kJ/mol (17%) off on average for molecules in water, and order 49 of 53 clearly different pairs rightly, but its differences are about as far off as the measured ones are large. Against films' etch rates it's 27 kJ/mol (30%) off for Si, Ge and their compounds, and 44 (54%) too low for metals' oxides. It orders only 24 of 35 clear pairs of films rightly, and wrongly makes nitride faster than silica in dilute HF, and Ge slower than Si in H₂O₂.", "A metal starts with at most four neighbours here, fewer than it has in many solids, and so may react far more easily than its film. Its levels include its uptake of water, which is taken to be fast, so they aren't like for like with a nonmetal's. It can take up only the case's own few waters, which it shares with any second metal, so it may still have too few.", "The etchant's parts start together, and the cost of bringing them together from a dilute bath is left out."], "members": [{"member": "AlCl₂(H₂O)–NHAl(OH)₂(H₂O)", "note": "Binding first. Its zero leaves out the coming together of HF and H₃O⁺ from a dilute bath, whose free energy is +21 kJ/mol by ωB97M-V at 1 mol/L, from three waters round each. The cluster's form has NH₂(Al)(Al) and OH(Al) in place of the named form's NH(Al)(Al) and OH₂(Al), since none was found that is clearly lower by ωB97M-V.", "ωB97M-V": 59.3, "PBE0-D3(BJ)": 53.3, "r²SCAN-D4": 56.5, "LC-ωPBE-D3(BJ)": 61.3, "ωB97M-V in C-PCM": 57.1}, {"member": "GaCl₂(H₂O)–NHGa(OH)₂(H₂O)", "note": "Binding first. Its zero leaves out the coming together of HF and H₃O⁺ from a dilute bath, whose free energy is +21 kJ/mol by ωB97M-V at 1 mol/L, from three waters round each. The cluster's form has NH₂(Ga)(Ga) and OH(Ga) in place of the named form's NH(Ga)(Ga) and OH₂(Ga), since none was found that is clearly lower by ωB97M-V.", "ωB97M-V": 63.7, "PBE0-D3(BJ)": 68.5, "r²SCAN-D4": 64.4, "LC-ωPBE-D3(BJ)": 69.8, "ωB97M-V in C-PCM": 51.6}, {"member": "InCl₂(H₂O)–NHIn(OH)₂(H₂O)", "note": "Binding first. Its zero leaves out the coming together of HF and H₃O⁺ from a dilute bath, whose free energy is +21 kJ/mol by ωB97M-V at 1 mol/L, from three waters round each. The cluster's form has NH₂(In)(In) and OH(In) in place of the named form's NH(In)(In) and OH₂(In), since none was found that is clearly lower by ωB97M-V. Its record lists a doubt.", "ωB97M-V": 63.6, "PBE0-D3(BJ)": 68.7, "r²SCAN-D4": 61.1, "LC-ωPBE-D3(BJ)": 68.2, "ωB97M-V in C-PCM": 64.7}, {"member": "ScCl₂(H₂O)–NHSc(OH)₂(H₂O)", "note": "Binding first. Its zero leaves out the coming together of HF and H₃O⁺ from a dilute bath, whose free energy is +21 kJ/mol by ωB97M-V at 1 mol/L, from three waters round each. The cluster's form has NH₂(Sc)(Sc) and OH(Sc) in place of the named form's NH(Sc)(Sc) and OH₂(Sc), since none was found that is clearly lower by ωB97M-V. Its record lists a doubt.", "ωB97M-V": 69.5, "PBE0-D3(BJ)": 65.2, "r²SCAN-D4": 62.0, "LC-ωPBE-D3(BJ)": 72.1, "ωB97M-V in C-PCM": 78.0}], "agreement": {"margin": 4.0, "all methods": {"on_each_member's_sign": {"agree": 4, "disagree": 0}, "on_each_pair's_order": {"agree": 2, "disagree": 1, "too_close_to_tell": 3}}, "PBE0-D3(BJ) against ωB97M-V": {"on_each_member's_sign": {"agree": 4, "disagree": 0}, "on_each_pair's_order": {"agree": 3, "disagree": 0, "too_close_to_tell": 3}, "mean_difference": -0.1, "mean_absolute_difference_as_percent_of_the_mean_size": 7.9, "mean_absolute_difference_in_changes_between_members_as_percent_of_their_mean_size": 138.1}, "r²SCAN-D4 against ωB97M-V": {"on_each_member's_sign": {"agree": 4, "disagree": 0}, "on_each_pair's_order": {"agree": 3, "disagree": 0, "too_close_to_tell": 3}, "mean_difference": -3.02, "mean_absolute_difference_as_percent_of_the_mean_size": 5.3, "mean_absolute_difference_in_changes_between_members_as_percent_of_their_mean_size": 81.1}, "LC-ωPBE-D3(BJ) against ωB97M-V": {"on_each_member's_sign": {"agree": 4, "disagree": 0}, "on_each_pair's_order": {"agree": 3, "disagree": 0, "too_close_to_tell": 3}, "mean_difference": 3.82, "mean_absolute_difference_as_percent_of_the_mean_size": 6.0, "mean_absolute_difference_in_changes_between_members_as_percent_of_their_mean_size": 46.6}, "ωB97M-V in C-PCM against ωB97M-V": {"on_each_member's_sign": {"agree": 4, "disagree": 0}, "on_each_pair's_order": {"agree": 4, "disagree": 1, "too_close_to_tell": 1}, "mean_difference": -1.17, "mean_absolute_difference_as_percent_of_the_mean_size": 9.3, "mean_absolute_difference_in_changes_between_members_as_percent_of_their_mean_size": 212.1}}}, {"quantity": "the path's highest free energy above the separate reactants at 25 °C, in kJ/mol", "methods_and_checks": ["Each cluster is a free molecule, whose name gives the bond that breaks after a dash, or as atoms 1 and 2 of its SMILES, and one step's rate isn't a film's etch rate. The functionals' values are def2-TZVPD single points by PySCF 2.15.1, in SMD water unless another continuum is named, on B3LYP-D4's structures, which a learned potential proposed, and with B3LYP-D4's vibrations. Any CCSD(T) is Psi4 1.11's DLPNO, with MP2's correction to the basis limit and ωB97M-V's solvation. The separate reactants are the cluster alone, and the etchant with its waters, each at 1 mol/L but for water, which is pure. Every method's barrier is along the path whose top is the lowest found by ωB97M-V, though it may start from a minimum beside that path, and every method's highest free energy is on that same path, which needn't be the lowest by the other methods. These calculations missed their check against measurements. ωB97M-V's barriers are 13 kJ/mol (17%) off on average for molecules in water, and order 49 of 53 clearly different pairs rightly, but its differences are about as far off as the measured ones are large. Against films' etch rates it's 27 kJ/mol (30%) off for Si, Ge and their compounds, and 44 (54%) too low for metals' oxides. It orders only 24 of 35 clear pairs of films rightly, and wrongly makes nitride faster than silica in dilute HF, and Ge slower than Si in H₂O₂.", "A metal starts with at most four neighbours here, fewer than it has in many solids, and so may react far more easily than its film. Its levels include its uptake of water, which is taken to be fast, so they aren't like for like with a nonmetal's. It can take up only the case's own few waters, which it shares with any second metal, so it may still have too few.", "The etchant's parts start together, and the cost of bringing them together from a dilute bath is left out."], "members": [{"member": "AlCl₂(H₂O)–NHAl(OH)₂(H₂O)", "ωB97M-V": -35.1, "PBE0-D3(BJ)": -11.9, "r²SCAN-D4": -25.3, "LC-ωPBE-D3(BJ)": -19.5, "ωB97M-V in C-PCM": -50.4}, {"member": "GaCl₂(H₂O)–NHGa(OH)₂(H₂O)", "ωB97M-V": 15.7, "PBE0-D3(BJ)": 33.6, "r²SCAN-D4": 20.4, "LC-ωPBE-D3(BJ)": 34.6, "ωB97M-V in C-PCM": 5.3}, {"member": "InCl₂(H₂O)–NHIn(OH)₂(H₂O)", "ωB97M-V": -43.5, "PBE0-D3(BJ)": -14.6, "r²SCAN-D4": -42.5, "LC-ωPBE-D3(BJ)": -23.1, "ωB97M-V in C-PCM": -60.9}, {"member": "ScCl₂(H₂O)–NHSc(OH)₂(H₂O)", "ωB97M-V": -141.0, "PBE0-D3(BJ)": -106.5, "r²SCAN-D4": -120.9, "LC-ωPBE-D3(BJ)": -123.3, "ωB97M-V in C-PCM": -162.7}], "agreement": {"margin": 4.0, "all methods": {"on_each_member's_sign": {"agree": 4, "disagree": 0}, "on_each_pair's_order": {"agree": 5, "disagree": 0, "too_close_to_tell": 1}}, "PBE0-D3(BJ) against ωB97M-V": {"on_each_member's_sign": {"agree": 4, "disagree": 0}, "on_each_pair's_order": {"agree": 5, "disagree": 0, "too_close_to_tell": 1}, "mean_difference": 26.1, "mean_absolute_difference_as_percent_of_the_mean_size": 44.4, "mean_absolute_difference_in_changes_between_members_as_percent_of_their_mean_size": 11.6}, "r²SCAN-D4 against ωB97M-V": {"on_each_member's_sign": {"agree": 4, "disagree": 0}, "on_each_pair's_order": {"agree": 6, "disagree": 0}, "mean_difference": 8.9, "mean_absolute_difference_as_percent_of_the_mean_size": 15.1, "mean_absolute_difference_in_changes_between_members_as_percent_of_their_mean_size": 13.0}, "LC-ωPBE-D3(BJ) against ωB97M-V": {"on_each_member's_sign": {"agree": 4, "disagree": 0}, "on_each_pair's_order": {"agree": 5, "disagree": 0, "too_close_to_tell": 1}, "mean_difference": 18.2, "mean_absolute_difference_as_percent_of_the_mean_size": 30.9, "mean_absolute_difference_in_changes_between_members_as_percent_of_their_mean_size": 3.3}, "ωB97M-V in C-PCM against ωB97M-V": {"on_each_member's_sign": {"agree": 4, "disagree": 0}, "on_each_pair's_order": {"agree": 6, "disagree": 0}, "mean_difference": -16.2, "mean_absolute_difference_as_percent_of_the_mean_size": 27.5, "mean_absolute_difference_in_changes_between_members_as_percent_of_their_mean_size": 7.5}}}]}